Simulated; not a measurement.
{"series": "Adsorption of InCl3 on bixbyite In₂O₃(111)", "what_changes": "how the surface is ended", "about": "These values are gathered from the members' own records, and the series may have further members that aren't given here. A pair of members is compared in the methods that have both. The methods disagree on it if two put it in opposite orders, each by more than any stated margin, and it's otherwise too close to tell if one is within that margin. Signs are counted likewise. A percentage is null where the mean size is within the margin. Agreement between methods doesn't show that they're right.", "quantities": [{"quantity": "adsorption energy, in eV", "methods_and_checks": ["Plane-wave PAW DFT, with one adsorbate in a periodic slab's cell. A learned potential proposed the poses, r²SCAN+rVV10 relaxed the best, and the other functionals took its lowest structure, which they relaxed again on metals and left as it was elsewhere, so another form may be lower in them. Each value is for the lowest structure found in which the adsorbate stays whole, counted from the clean slab and the free adsorbate, and is negative for binding. A member that reacted in every start, or in effect in its lowest structure, is missing. Reactions weren't searched for and no barrier was calculated, so a member with no remark on a lower product may be only metastable too. Members can also differ in their cell, as each one's coverage shows, and unlike surfaces in their slab's thickness and in how fully they're ended."], "members": [{"member": "bare bixbyite In₂O₃(111)", "note": "0.6 per nm²; In bonded to the surface's O at 2.07 Å; counted from the monomer, though its vapour can be largely dimers; its class is unchecked against measurements", "r²SCAN+rVV10": -2.79, "rev-vdW-DF2": -2.31, "RPBE-D3": -2.15, "HSE06-D3": -2.88, "ωB97M-V": -2.84}, {"member": "fluorinated bixbyite In₂O₃(111), with 10.1 F per nm²", "note": "0.6 per nm²; In bonded to the surface's F at 2.06 Å, with 4 In–F bonds of the slab opened; counted from the monomer, though its vapour can be largely dimers; its class is unchecked against measurements", "r²SCAN+rVV10": -2.47, "rev-vdW-DF2": -1.88, "RPBE-D3": -1.41, "HSE06-D3": -2.43, "ωB97M-V": -2.4}, {"member": "hydroxylated bixbyite In₂O₃(111), with 3.4 bridging OH per nm²", "note": "0.6 per nm²; In bonded to the surface's O at 2.18 Å, hydrogen-bonded; counted from the monomer, though its vapour can be largely dimers; its class is unchecked against measurements", "r²SCAN+rVV10": -2.83, "rev-vdW-DF2": -2.25, "RPBE-D3": -1.98, "HSE06-D3": -2.81, "ωB97M-V": -2.74}], "agreement": {"margin": 0.05, "all methods": {"on_each_member's_sign": {"agree": 3, "disagree": 0}, "on_each_pair's_order": {"agree": 2, "disagree": 0, "too_close_to_tell": 1}}, "rev-vdW-DF2 against r²SCAN+rVV10": {"on_each_member's_sign": {"agree": 3, "disagree": 0}, "on_each_pair's_order": {"agree": 2, "disagree": 0, "too_close_to_tell": 1}, "mean_difference": 0.55, "mean_absolute_difference_as_percent_of_the_mean_size": 20.4, "mean_absolute_difference_in_changes_between_members_as_percent_of_their_mean_size": 30.6}, "RPBE-D3 against r²SCAN+rVV10": {"on_each_member's_sign": {"agree": 3, "disagree": 0}, "on_each_pair's_order": {"agree": 2, "disagree": 0, "too_close_to_tell": 1}, "mean_difference": 0.85, "mean_absolute_difference_as_percent_of_the_mean_size": 31.5, "mean_absolute_difference_in_changes_between_members_as_percent_of_their_mean_size": 116.7}, "HSE06-D3 against r²SCAN+rVV10": {"on_each_member's_sign": {"agree": 3, "disagree": 0}, "on_each_pair's_order": {"agree": 2, "disagree": 0, "too_close_to_tell": 1}, "mean_difference": -0.01, "mean_absolute_difference_as_percent_of_the_mean_size": 1.9, "mean_absolute_difference_in_changes_between_members_as_percent_of_their_mean_size": 36.1}, "ωB97M-V against r²SCAN+rVV10": {"on_each_member's_sign": {"agree": 3, "disagree": 0}, "on_each_pair's_order": {"agree": 2, "disagree": 0, "too_close_to_tell": 1}, "mean_difference": 0.0367, "mean_absolute_difference_as_percent_of_the_mean_size": 2.6, "mean_absolute_difference_in_changes_between_members_as_percent_of_their_mean_size": 38.9}}}]}